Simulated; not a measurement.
{"series": "Wet etching by OH⁻, with 2 further water molecules: Si–SiH₃, with H or SiH₃ on the centre", "what_changes": "the number of SiH₃ groups on the centre", "about": "These values are gathered from the members' own records, and the series may have further members that aren't given here. A pair of members is compared in the methods that have both. The methods disagree on it if two put it in opposite orders, each by more than any stated margin, and it's otherwise too close to tell if one is within that margin. Signs are counted likewise. A percentage is null where the mean size is within the margin. Agreement between methods doesn't show that they're right.", "quantities": [{"quantity": "the free-energy barrier at 25 °C, in kJ/mol, as the largest rise from the separate reactants, their complex or an intermediate", "methods_and_checks": ["Each cluster is a free molecule, whose name gives the bond that breaks after a dash, or as atoms 1 and 2 of its SMILES, and one step's rate isn't a film's etch rate. The functionals' values are def2-TZVPD single points by PySCF 2.15.1, in SMD water unless another continuum is named, on B3LYP-D4's structures, which a learned potential proposed, and with B3LYP-D4's vibrations. Any CCSD(T) is Psi4 1.11's DLPNO, with MP2's correction to the basis limit and ωB97M-V's solvation. The separate reactants are the cluster alone, and the etchant with its waters, each at 1 mol/L but for water, which is pure. Every method's barrier is along the path whose top is the lowest found by ωB97M-V, though it may start from a minimum beside that path, and every method's highest free energy is on that same path, which needn't be the lowest by the other methods. These calculations missed their check against measurements. ωB97M-V's barriers are 13 kJ/mol (17%) off on average for molecules in water, and order 49 of 53 clearly different pairs rightly, but its differences are about as far off as the measured ones are large. Against films' etch rates it's 27 kJ/mol (30%) off for Si, Ge and their compounds, and 44 (54%) too low for metals' oxides. It orders only 24 of 35 clear pairs of films rightly, and wrongly makes nitride faster than silica in dilute HF, and Ge slower than Si in H₂O₂.", "Water's own path also runs in such a bath, so a barrier above water's doesn't mean that this etchant slows the step."], "members": [{"member": "SiH₃–SiH₃", "note": "Associative.", "ωB97M-V": 37.6, "PBE0-D3(BJ)": 40.5, "r²SCAN-D4": 37.8, "LC-ωPBE-D3(BJ)": 42.1, "CCSD(T)": 42.2, "ωB97M-V in C-PCM": 34.6}, {"member": "SiH₂(SiH₃)–SiH₃", "note": "Associative.", "ωB97M-V": 38.4, "PBE0-D3(BJ)": 42.7, "r²SCAN-D4": 41.1, "LC-ωPBE-D3(BJ)": 54.4, "CCSD(T)": 43.8, "ωB97M-V in C-PCM": 37.8}, {"member": "SiH(SiH₃)₂–SiH₃", "note": "Associative.", "ωB97M-V": 47.7, "PBE0-D3(BJ)": 52.5, "r²SCAN-D4": 52.2, "LC-ωPBE-D3(BJ)": 66.5, "CCSD(T)": 54.5, "ωB97M-V in C-PCM": 38.1}], "agreement": {"margin": 4.0, "all methods": {"on_each_member's_sign": {"agree": 3, "disagree": 0}, "on_each_pair's_order": {"agree": 0, "disagree": 0, "too_close_to_tell": 3}}, "PBE0-D3(BJ) against ωB97M-V": {"on_each_member's_sign": {"agree": 3, "disagree": 0}, "on_each_pair's_order": {"agree": 2, "disagree": 0, "too_close_to_tell": 1}, "mean_difference": 4.0, "mean_absolute_difference_as_percent_of_the_mean_size": 9.7, "mean_absolute_difference_in_changes_between_members_as_percent_of_their_mean_size": 18.8}, "r²SCAN-D4 against ωB97M-V": {"on_each_member's_sign": {"agree": 3, "disagree": 0}, "on_each_pair's_order": {"agree": 2, "disagree": 0, "too_close_to_tell": 1}, "mean_difference": 2.47, "mean_absolute_difference_as_percent_of_the_mean_size": 6.0, "mean_absolute_difference_in_changes_between_members_as_percent_of_their_mean_size": 42.6}, "LC-ωPBE-D3(BJ) against ωB97M-V": {"on_each_member's_sign": {"agree": 3, "disagree": 0}, "on_each_pair's_order": {"agree": 2, "disagree": 0, "too_close_to_tell": 1}, "mean_difference": 13.1, "mean_absolute_difference_as_percent_of_the_mean_size": 31.8, "mean_absolute_difference_in_changes_between_members_as_percent_of_their_mean_size": 141.6}, "CCSD(T) against ωB97M-V": {"on_each_member's_sign": {"agree": 3, "disagree": 0}, "on_each_pair's_order": {"agree": 2, "disagree": 0, "too_close_to_tell": 1}, "mean_difference": 5.6, "mean_absolute_difference_as_percent_of_the_mean_size": 13.6, "mean_absolute_difference_in_changes_between_members_as_percent_of_their_mean_size": 21.8}, "ωB97M-V in C-PCM against ωB97M-V": {"on_each_member's_sign": {"agree": 3, "disagree": 0}, "on_each_pair's_order": {"agree": 0, "disagree": 0, "too_close_to_tell": 3}, "mean_difference": -4.4, "mean_absolute_difference_as_percent_of_the_mean_size": 10.7, "mean_absolute_difference_in_changes_between_members_as_percent_of_their_mean_size": 89.1}}}, {"quantity": "the path's highest free energy above the separate reactants at 25 °C, in kJ/mol", "methods_and_checks": ["Each cluster is a free molecule, whose name gives the bond that breaks after a dash, or as atoms 1 and 2 of its SMILES, and one step's rate isn't a film's etch rate. The functionals' values are def2-TZVPD single points by PySCF 2.15.1, in SMD water unless another continuum is named, on B3LYP-D4's structures, which a learned potential proposed, and with B3LYP-D4's vibrations. Any CCSD(T) is Psi4 1.11's DLPNO, with MP2's correction to the basis limit and ωB97M-V's solvation. The separate reactants are the cluster alone, and the etchant with its waters, each at 1 mol/L but for water, which is pure. Every method's barrier is along the path whose top is the lowest found by ωB97M-V, though it may start from a minimum beside that path, and every method's highest free energy is on that same path, which needn't be the lowest by the other methods. These calculations missed their check against measurements. ωB97M-V's barriers are 13 kJ/mol (17%) off on average for molecules in water, and order 49 of 53 clearly different pairs rightly, but its differences are about as far off as the measured ones are large. Against films' etch rates it's 27 kJ/mol (30%) off for Si, Ge and their compounds, and 44 (54%) too low for metals' oxides. It orders only 24 of 35 clear pairs of films rightly, and wrongly makes nitride faster than silica in dilute HF, and Ge slower than Si in H₂O₂.", "Water's own path also runs in such a bath, so a barrier above water's doesn't mean that this etchant slows the step."], "members": [{"member": "SiH₃–SiH₃", "ωB97M-V": 37.6, "PBE0-D3(BJ)": 40.5, "r²SCAN-D4": 37.8, "LC-ωPBE-D3(BJ)": 42.1, "CCSD(T)": 42.2, "ωB97M-V in C-PCM": 34.6}, {"member": "SiH₂(SiH₃)–SiH₃", "ωB97M-V": 38.4, "PBE0-D3(BJ)": 42.7, "r²SCAN-D4": 41.1, "LC-ωPBE-D3(BJ)": 54.4, "CCSD(T)": 43.8, "ωB97M-V in C-PCM": 37.8}, {"member": "SiH(SiH₃)₂–SiH₃", "ωB97M-V": 47.7, "PBE0-D3(BJ)": 52.5, "r²SCAN-D4": 52.2, "LC-ωPBE-D3(BJ)": 66.5, "CCSD(T)": 54.5, "ωB97M-V in C-PCM": 38.1}], "agreement": {"margin": 4.0, "all methods": {"on_each_member's_sign": {"agree": 3, "disagree": 0}, "on_each_pair's_order": {"agree": 0, "disagree": 0, "too_close_to_tell": 3}}, "PBE0-D3(BJ) against ωB97M-V": {"on_each_member's_sign": {"agree": 3, "disagree": 0}, "on_each_pair's_order": {"agree": 2, "disagree": 0, "too_close_to_tell": 1}, "mean_difference": 4.0, "mean_absolute_difference_as_percent_of_the_mean_size": 9.7, "mean_absolute_difference_in_changes_between_members_as_percent_of_their_mean_size": 18.8}, "r²SCAN-D4 against ωB97M-V": {"on_each_member's_sign": {"agree": 3, "disagree": 0}, "on_each_pair's_order": {"agree": 2, "disagree": 0, "too_close_to_tell": 1}, "mean_difference": 2.47, "mean_absolute_difference_as_percent_of_the_mean_size": 6.0, "mean_absolute_difference_in_changes_between_members_as_percent_of_their_mean_size": 42.6}, "LC-ωPBE-D3(BJ) against ωB97M-V": {"on_each_member's_sign": {"agree": 3, "disagree": 0}, "on_each_pair's_order": {"agree": 2, "disagree": 0, "too_close_to_tell": 1}, "mean_difference": 13.1, "mean_absolute_difference_as_percent_of_the_mean_size": 31.8, "mean_absolute_difference_in_changes_between_members_as_percent_of_their_mean_size": 141.6}, "CCSD(T) against ωB97M-V": {"on_each_member's_sign": {"agree": 3, "disagree": 0}, "on_each_pair's_order": {"agree": 2, "disagree": 0, "too_close_to_tell": 1}, "mean_difference": 5.6, "mean_absolute_difference_as_percent_of_the_mean_size": 13.6, "mean_absolute_difference_in_changes_between_members_as_percent_of_their_mean_size": 21.8}, "ωB97M-V in C-PCM against ωB97M-V": {"on_each_member's_sign": {"agree": 3, "disagree": 0}, "on_each_pair's_order": {"agree": 0, "disagree": 0, "too_close_to_tell": 3}, "mean_difference": -4.4, "mean_absolute_difference_as_percent_of_the_mean_size": 10.7, "mean_absolute_difference_in_changes_between_members_as_percent_of_their_mean_size": 89.1}}}]}